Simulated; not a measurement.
{"formula": "CsMg(NH)(NH2)", "space_group": "Pnma", "property": "orbital make-up of the electronic states", "method": {"name": "r²SCAN, with Löwdin's projections of the states", "program": "our DFT code", "known_error": "In our tests on 61 crystals, our DFT code and VASP agreed within 0.05 eV on a centre and 1 point on a share nine times in ten, but another choice of orbitals often changes a share by 10 to 60% of itself, and typically moves a centre by 0.1 eV, or by 0.3 for an early metal's d and 0.7 for a metal's p."}, "notes": ["Our DFT code projects the states on free atoms' orbitals, made orthogonal by Löwdin's method, and our own script averages over energy, so counts and shares are approximate.", "A shell's centre is the mean energy of the middle 80% of its filled states, over all its element's atoms, and its marks are the means around their 10% and 90% points. Its count includes its share of the bonds, so a formally empty shell has one too.", "What a shell has below the lowest energy that is counted, as in the 2s bands of N, O and F, is left out, so its count can be short.", "Energies are from the valence-band top, and states are counted down to −12 eV, or −17 for Cs 5p. A shell may have gaps between its marks, so its centre is a mean and needn't be a level. Weight in a distant band can pull a mark far out, and the centre too.", "The shares of the highest filled and the lowest empty state are means over any states that are degenerate with them. Those within 0.3 eV can differ, since a flatter band nearby can outweigh that state.", "The empty d shell of Cs isn't projected on, so the other atoms' shares take in part of that weight.", "These states are calculated without spin–orbit coupling, which would split Cs 5p.", "The remaining notes are on the crystal's structure and ground state.", "The gap in r²SCAN is typically 20 to 30% too narrow, by our tests."], "caution": "Some of these results are doubtful; see the notes after them.", "structure": {"cell": {"a": 10.003, "b": 3.761, "c": 10.344}, "sites": [["Cs", "4c", 0.1792, 0.25, 0.1201], ["Mg", "4c", 0.4856, 0.25, 0.8969], ["N", "4c", 0.0643, 0.25, 0.7909], ["N", "4c", 0.1031, 0.25, 0.4352], ["H", "4c", 0.2034, 0.25, 0.4171], ["H", "8d", 0.119, 0.0378, 0.8217]], "relaxed_in": "r²SCAN", "starting_structure": "a guess, made by putting other elements into another crystal's structure, and relaxing or resizing it with learned potentials"}, "values": {"filled_shells": {"Cs 5p": {"electrons_per_atom": 5.9, "centre_eV": -8.57, "lower_mark_eV": -9.1, "upper_mark_eV": -7.9}, "N 2p": {"electrons_per_atom": 4.7, "centre_eV": -2.41, "lower_mark_eV": -6.2, "upper_mark_eV": -0.4}, "H 1s": {"electrons_per_atom": 0.4, "centre_eV": -5.85, "lower_mark_eV": -7.5, "upper_mark_eV": -3.6}}, "shares_within_0.3_eV_of_the_valence_band_top_percent": {"N 2p": 94, "the rest": 5}, "shares_within_0.3_eV_of_the_conduction_band_bottom_percent": {"H 1s": 8, "N 2p": 7, "the rest": 85}, "shares_of_the_highest_filled_state_percent": {"N 2p": 97, "the rest": 3}, "shares_of_the_lowest_empty_state_percent": {"H 1s": 7, "N 2p": 4, "the rest": 89}}, "ground_state": {"method": "r²SCAN", "program": "our DFT code", "energy_above_hull_meV_per_atom": 0, "magnetic_order": "none"}, "notes_on_the_results": {"notes": ["The highest energy at which Cs 5p holds most of the states is −7.85 eV, and the next band begins 0.75 eV above that.", "The rest of the states lies in shells that aren't named, such as most elements' outer s, or in no orbital, as between the atoms. At the conduction-band bottom it is so large that the named shells are a poor description. Most metals' empty p shells aren't projected on, so their neighbours' counts and shares take in part of that weight."]}, "run_times": {"this_property": ["Our DFT code, r²SCAN single point with density of states (28 atoms, 63 k-points, 540-point k-mesh for the density of states): 46 s on 16 vCPUs (Intel Xeon)."]}}